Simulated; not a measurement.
{"formula": "AgMgCr4Se8", "space_group": "F-43m", "property": "magnetocrystalline anisotropy and orbital moments", "method": {"name": "r²SCAN with spin–orbit coupling, by second variation with a local stand-in for r²SCAN's exchange–correlation kernel in the spins' response", "program": "dft", "known_error": "We haven't tested its orbital moments against measurements."}, "notes": ["Orbital moments are means over a site's atoms, within atomic spheres, in second variation, and positive where parallel to the atom's spin.", "The finest k-mesh has 125 points, with 169 empty bands and a smearing of 0.1 eV.", "An element's sites are numbered as they come in the structure.", "The remaining notes are on the crystal's structure and ground state.", "Without a U, r²SCAN can turn an insulating sulfide or selenide with moments into a metal, as r²SCAN did GaV₄S₈ in our tests, though most such metals had no gap in HSE06 either.", "r²SCAN can give a metal moments that are too large, or that the real one lacks, and can choose the wrong order."], "structure": {"cell": {"a": 10.701}, "sites": [["Ag", "4a", 0, 0, 0], ["Mg", "4c", 0.25, 0.25, 0.25], ["Cr", "16e", 0.6256, 0.6256, 0.6256], ["Se", "16e", 0.3874, 0.3874, 0.3874], ["Se", "16e", 0.8615, 0.8615, 0.8615]], "relaxed_in": "r²SCAN", "starting_structure": "a guess, made by putting other elements into another crystal's structure, and relaxing or resizing it with learned potentials"}, "values": {"anisotropy_constant_MJ_per_m3": null, "spin_magnetisation_T": 0.43, "orbital_moments_μB": {"spins along a": {"Ag": 0.004, "Cr": -0.009, "Se1": 0.009, "Se2": 0.009}}}, "ground_state": {"method": "r²SCAN", "program": "dft", "energy_above_hull_meV_per_atom": 7, "magnetic_order": "ferromagnetic"}, "notes_on_the_results": {"notes": ["Spin–orbit coupling is added to the collinear state by second variation. In r²SCAN the spin moments within atomic spheres are Ag −0.07, Cr 2.93, Se1 −0.13, Se2 −0.17 μB.", "The crystal and its order are cubic, so to second order in the coupling no direction is favoured. The fourth-order constant that is left isn't calculated. In a metal it is usually some hundredths of a MJ/m³, but can be much more where an atom has a large orbital moment.", "The remaining notes are on the crystal's structure and ground state.", "The ground state's Fermi level lies about 0.3 eV below a gap of about 0.9 eV, with 1 hole between them for every 14 atoms."]}, "run_times": {"this_property": ["r²SCAN single point with force-theorem magnetic anisotropy (14 atoms, 5×5×5 k-mesh, spin-polarised): 2.0 min on 4 vCPUs (AMD EPYC)."]}}